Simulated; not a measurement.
{"formula": "Y3Ru2Ge", "space_group": "P4/mmm", "property": "Bader charges", "method": {"name": "r²SCAN, with Bader's analysis of the density", "program": "our DFT code", "known_error": "In our tests on over 100 crystals, our DFT code's and VASP's mean charges of an element differed by 0.01 e in the median, and by about 0.3 e at most, in perchlorates, where our DFT code's match a calculation with all the electrons."}, "notes": ["A Bader charge is not an oxidation state: in a salt it's usually smaller, and in an alloy it also counts how the atoms share the space.", "Our own script averages the atoms' charges, and gives any maximum of the density on a bond between two like atoms of a non-metal or metalloid to those atoms.", "Electrons between the atoms, as in an electride, count as an atom's unless the density has a maximum there."], "structure": {"cell": {"a": 3.498, "c": 10.065}, "sites": [["Y", "1a", 0, 0, 0], ["Y", "2g", 0, 0, 0.3234], ["Ru", "2h", 0.5, 0.5, 0.1676], ["Ge", "1d", 0.5, 0.5, 0.5]], "relaxed_in": "r²SCAN", "starting_structure": "a guess, made by putting other elements into a known structure and scaling its cell"}, "values": {"mean_charges_e": {"Y": 1.54, "Ru": -1.62, "Ge": -1.38}, "mean_basin_volumes_Å3": {"Y": 14.9, "Ru": 26.0, "Ge": 26.6}}, "ground_state": {"method": "r²SCAN", "program": "our DFT code", "energy_above_hull_meV_per_atom": 101, "magnetic_order": "none"}, "run_times": {"this_property": ["Our DFT code, r²SCAN single point with Bader charges (6 atoms, 726 k-points): 13 s on 4 vCPUs (AMD EPYC)."]}}